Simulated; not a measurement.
{"series": "Ordered monolayers: R–PO(OH)₂ → RPO₃H* + ½ H₂; bare WC(0001), ending in W; 3.90 molecules per nm²", "what_changes": "the tail", "about": "These values are gathered from the members' own records, and the series may have further members that aren't given here. A pair of members is compared in the methods that have both. The methods disagree on it if two put it in opposite orders, each by more than any stated margin, and it's otherwise too close to tell if one is within that margin. Signs are counted likewise. A percentage is null where the mean size is within the margin. Agreement between methods doesn't show that they're right.", "quantities": [{"quantity": "the energy of the equation, per molecule, in eV", "methods_and_checks": ["Plane-wave PAW DFT in VASP 6.6.1, at 0 K with no vibrations. rev-vdW-DF2 relaxed the structures, and r²SCAN+rVV10, optB88-vdW and BEEF-vdW are single points on those. These calculations missed our marks against measured monolayers, as their changes of work function are off by 69 to 87%, mostly too negative, and their energies are unchecked. A second, harder search of 55 random layers found a packing over 0.1 eV lower for 3 of them, by up to 0.3 eV (16%). It moved their changes of work function, which depend strongly on the packing, by about 0.14 eV (12%) on average, and by up to 1.6 eV."], "members": [{"member": "R = butyl", "rev-vdW-DF2": -3.0, "r²SCAN+rVV10": -3.06, "optB88-vdW": -3.22, "BEEF-vdW": -2.46}, {"member": "R = phenyl", "rev-vdW-DF2": -3.11, "r²SCAN+rVV10": -3.19, "optB88-vdW": -3.32, "BEEF-vdW": -2.5}, {"member": "R = octyl", "rev-vdW-DF2": -3.3, "r²SCAN+rVV10": -3.36, "optB88-vdW": -3.65, "BEEF-vdW": -2.73}, {"member": "R = dodecyl", "rev-vdW-DF2": -3.65, "r²SCAN+rVV10": -3.71, "optB88-vdW": -4.14, "BEEF-vdW": -3.01}, {"member": "R = octadecyl", "rev-vdW-DF2": -4.14, "r²SCAN+rVV10": -4.24, "optB88-vdW": -4.85, "BEEF-vdW": -3.25}], "agreement": {"margin": 0.1, "all methods": {"on_each_member's_sign": {"agree": 5, "disagree": 0}, "on_each_pair's_order": {"agree": 9, "disagree": 0, "too_close_to_tell": 1}}, "r²SCAN+rVV10 against rev-vdW-DF2": {"on_each_member's_sign": {"agree": 5, "disagree": 0}, "on_each_pair's_order": {"agree": 10, "disagree": 0}, "mean_difference": -0.072, "mean_absolute_difference_as_percent_of_the_mean_size": 2.1, "mean_absolute_difference_in_changes_between_members_as_percent_of_their_mean_size": 3.5}, "optB88-vdW against rev-vdW-DF2": {"on_each_member's_sign": {"agree": 5, "disagree": 0}, "on_each_pair's_order": {"agree": 9, "disagree": 0, "too_close_to_tell": 1}, "mean_difference": -0.396, "mean_absolute_difference_as_percent_of_the_mean_size": 11.5, "mean_absolute_difference_in_changes_between_members_as_percent_of_their_mean_size": 45.0}, "BEEF-vdW against rev-vdW-DF2": {"on_each_member's_sign": {"agree": 5, "disagree": 0}, "on_each_pair's_order": {"agree": 9, "disagree": 0, "too_close_to_tell": 1}, "mean_difference": 0.65, "mean_absolute_difference_as_percent_of_the_mean_size": 18.9, "mean_absolute_difference_in_changes_between_members_as_percent_of_their_mean_size": 27.3}}}, {"quantity": "the change of work function, in eV", "methods_and_checks": ["Plane-wave PAW DFT in VASP 6.6.1, at 0 K with no vibrations. rev-vdW-DF2 relaxed the structures, and r²SCAN+rVV10, optB88-vdW and BEEF-vdW are single points on those. These calculations missed our marks against measured monolayers, as their changes of work function are off by 69 to 87%, mostly too negative, and their energies are unchecked. A second, harder search of 55 random layers found a packing over 0.1 eV lower for 3 of them, by up to 0.3 eV (16%). It moved their changes of work function, which depend strongly on the packing, by about 0.14 eV (12%) on average, and by up to 1.6 eV."], "members": [{"member": "R = butyl", "rev-vdW-DF2": -2.76, "r²SCAN+rVV10": -2.9, "optB88-vdW": -2.74, "BEEF-vdW": -2.64}, {"member": "R = phenyl", "rev-vdW-DF2": -2.84, "r²SCAN+rVV10": -3.02, "optB88-vdW": -2.81, "BEEF-vdW": -2.72}, {"member": "R = octyl", "rev-vdW-DF2": -2.72, "r²SCAN+rVV10": -2.85, "optB88-vdW": -2.69, "BEEF-vdW": -2.6}, {"member": "R = dodecyl", "rev-vdW-DF2": -2.76, "r²SCAN+rVV10": -2.9, "optB88-vdW": -2.74, "BEEF-vdW": -2.64}, {"member": "R = octadecyl", "rev-vdW-DF2": -2.79, "r²SCAN+rVV10": -2.93, "optB88-vdW": -2.77, "BEEF-vdW": -2.67}], "agreement": {"margin": 0.3, "all methods": {"on_each_member's_sign": {"agree": 5, "disagree": 0}, "on_each_pair's_order": {"agree": 0, "disagree": 0, "too_close_to_tell": 10}}, "r²SCAN+rVV10 against rev-vdW-DF2": {"on_each_member's_sign": {"agree": 5, "disagree": 0}, "on_each_pair's_order": {"agree": 0, "disagree": 0, "too_close_to_tell": 10}, "mean_difference": -0.146, "mean_absolute_difference_as_percent_of_the_mean_size": 5.3, "mean_absolute_difference_in_changes_between_members_as_percent_of_their_mean_size": null}, "optB88-vdW against rev-vdW-DF2": {"on_each_member's_sign": {"agree": 5, "disagree": 0}, "on_each_pair's_order": {"agree": 0, "disagree": 0, "too_close_to_tell": 10}, "mean_difference": 0.024, "mean_absolute_difference_as_percent_of_the_mean_size": 0.9, "mean_absolute_difference_in_changes_between_members_as_percent_of_their_mean_size": null}, "BEEF-vdW against rev-vdW-DF2": {"on_each_member's_sign": {"agree": 5, "disagree": 0}, "on_each_pair's_order": {"agree": 0, "disagree": 0, "too_close_to_tell": 10}, "mean_difference": 0.12, "mean_absolute_difference_as_percent_of_the_mean_size": 4.3, "mean_absolute_difference_in_changes_between_members_as_percent_of_their_mean_size": null}}}]}